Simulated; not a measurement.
{"reaction": "MoH(O)2Cl + AlH3 → MoH2(O)2 + AlH2Cl", "what": "Exchange of ligands in the gas: Cl on Mo changes places with H on the Al of AlH3.", "about": "One reaction of two uncharged molecules in the gas. The first is a precursor for atomic layer or chemical vapour deposition, a fragment of one or the product of its earlier exchanges, and the other a co-reactant, etchant, by-product or radical that it may meet. Such reactions run where doses overlap, and are only analogues of those on a surface. The reaction was listed by rule, so the same pair may react faster in another way, and its molecules may never have been made. Each is taken as a monomer, though some, such as BH3 and many of Al's, dimerise. Formulas show which atoms are joined, and no multiple bonds.", "method": {"program": "PySCF 2.15.1, in Gaussian basis sets with density fitting. Elements beyond Kr have scalar-relativistic core potentials, and lighter ones no relativity.", "search": "The learned potential OrbMol-v2 searched each molecule's shapes, conformers and spins. It sought the path from random guesses with the bonds half made, and by drawing the free molecules together, and followed each saddle down on both sides. Isomers of one complex are taken to interconvert freely.", "structures": "The lowest few forms of each molecule and the lowest path's saddles were relaxed in ωB97X-D3(BJ), in def2-TZVP with def2-SVP on C and H. So were that path's intermediates, and the reactants' complex and the deepest one where the potential binds them by over 34 kJ/mol, in one whole spin. That functional also gave the harmonic vibrations (by finite differences), the dipoles, the Mayer bond orders and the Hirshfeld charges, whose free atoms are spherical, spin-restricted Hartree–Fock ones.", "energies": "Single points on those structures in def2-TZVPD, with no counterpoise correction. ωB97M-V is the main method, and each molecule has the spin that is lowest in it. Open shells are unrestricted, and so is a singlet saddle, pair's complex or molecule with a partly filled d shell, where ωB97X-D3(BJ) finds that lower. Those states were tested for stability only in that functional, from which the others start. The d⁰ molecules of Cr, Ru and Os were tested too, unless a doubt says otherwise, but are taken as open shells only where all four functionals prefer that by 8 kJ/mol or more, since exact exchange favours it. Other singlet molecules are restricted and untested. r²SCAN has no exact exchange, and usually puts barriers too low. Spin–orbit coupling is left out, but for the levels of free O, OH and halogen atoms, which are from separate first-order PBE0 runs in our DFT code.", "CCSD(T)": "On restricted Hartree–Fock orbitals with a frozen core, in def2-TZVPP, plus MP2's change on going to def2-QZVPP. It isn't extrapolated to a complete basis. Transition metals' outer s and p shells, and the d shells of Ga to Br and In to I, are correlated in these valence bases with no counterpoise correction, which overbinds their saddles and complexes (by up to 26 kJ/mol, or 39%, in a few tests in MP2).", "thermal_terms": "Ideal gases at 1 bar, of rigid rotors with unscaled harmonic vibrations, each in one conformer. The entropy of modes under about 100 cm⁻¹ is damped by Grimme's formula. All the methods share these terms.", "rates": "Transition-state theory from the free reactants over each saddle, with Eckart's tunnelling. That is in series with their meeting, as hard spheres 5 Å across, and with the products' parting, by detailed balance with such a meeting (or for a single product, with its falling apart at kT/h). They're forward rates, in the limit of high pressure, with any complex in a steady state. An error of 10 kJ/mol changes one eightfold at 300 °C. The shared entropies' error can be tenfold too, and isn't in the spread."}, "known_errors": ["Against measurements on small molecules, ωB97M-V missed three of our five marks. Its reaction enthalpies are off by 7 kJ/mol on average (8%) in 27 cases with no transition metal, which passed, and by 20 (24%) in 14 with one, which missed. Its 16 rates of abstraction are off threefold on average, which passed. Its 12 other rates are off twentyfold, and their changes between like cases by 106%, which missed. The worst are its only two of transition metals: Ti(NMe2)4 with NH3 is ten million times too slow, for no known reason, and Fe(CO)4 with H2, which changes spin, 20,000 times too fast. Its 20 activation energies are off by 7 kJ/mol (42%), which missed. In that order CCSD(T), which lacks that Ti case, is off by 6%, 16%, elevenfold, eightfold and 21%. Four more cases have no calculated rate. Nearly all the rates are of silanes and germanes, and none is of Mo, W, Ru, Rh or Ir, nor of an exchange between centres, a silylation, an addition to an oxo or a transfer of O.", "In 47 random cases with a rate, most of them small, a separate search from other random starts gave one over ten times higher in 1 (2%), by 300,000 times, and over ten times lower in 2.", "DFT refines only the potential's lowest saddle for a stage, unless that fails. "], "molecules": {"MoH(O)2Cl": {"spin": "singlet", "reacting_bonds": ["Mo–Cl 2.24 Å, order 1.00"], "charges_e": ["Mo +0.86"], "dipole_D": 1.49, "symmetry_number": 1}, "AlH3": {"spin": "singlet", "reacting_bonds": ["Al–H 1.59 Å, order 0.95"], "charges_e": ["Al +0.49"], "dipole_D": 0.0, "symmetry_number": 6}, "MoH2(O)2": {"spin": "singlet", "reacting_bonds": ["Mo–H 1.72 Å, order 0.94"], "charges_e": ["Mo +0.86"], "dipole_D": 2.39, "symmetry_number": 2}, "AlH2Cl": {"spin": "singlet", "reacting_bonds": ["Al–Cl 2.10 Å, order 1.18"], "charges_e": ["Al +0.52"], "dipole_D": 1.3, "symmetry_number": 2}}, "reaction_enthalpy_at_298_K_kJ_mol": {"ωB97M-V": -17.1, "PW6B95-D3(BJ)": -10.6, "PBE0-D3(BJ)": -10.3, "r²SCAN-D4": -7.8, "CCSD(T)": -9.7, "range": "9.3 kJ/mol, 84% of their mean size", "signs": "agree"}, "of_which_zero_point_kJ_mol": 3.7, "reaction_entropy_at_298_K_J_mol_K": 5.9, "ωB97M-V_reaction_free_energy_at_1_bar_kJ_mol": {"100 °C": -19.3, "200 °C": -19.9, "300 °C": -20.4, "400 °C": -20.9}, "paths": [{"whole_spin": "singlet", "tries": 64, "path": "The lowest found. A lower one may exist.", "stages": [{"saddle_between": "the reactants' complex and an intermediate that of the reacting bonds has only the old Mo–Cl and the new Mo–H, by descents in DFT", "imaginary_mode_cm-1": "310i", "enthalpy_over_the_free_reactants_at_298_K_kJ_mol": {"ωB97M-V": -90.5, "PW6B95-D3(BJ)": -94.1, "PBE0-D3(BJ)": -95.1, "r²SCAN-D4": -93.7, "range": "4.6 kJ/mol, 5% of their mean size", "signs": "agree"}, "of_which_zero_point_kJ_mol": 10.7, "entropy_at_298_K_J_mol_K": -156.4, "parting": ["Mo–Cl 2.28 Å, order 1.01", "Al–H 2.03 Å, order 0.25"], "forming": ["Mo–H 1.79 Å, order 0.69", "Al–Cl 3.80 Å, order 0.00"], "other_bonds_between_the_two": ["Mo–Al 2.76 Å, order 0.24", "O–Al 1.86 Å, order 0.72"], "charge_on_the_first_reactants_atoms_e": -0.09, "structure_Å": "Mo 0.00 0.00 0.00; Cl -1.97 0.16 1.14; H 0.48 0.24 -1.58; O 1.21 1.15 0.58; O 0.25 -1.65 -0.18; Al 0.53 2.71 -0.16; H -0.32 3.56 0.85; H -0.81 1.35 -0.86; H 1.34 3.20 -1.41"}, {"no_saddle_in_DFT": "The potential has one between an intermediate that of the reacting bonds has only the old Mo–Cl and the new Mo–H and the products' complex. DFT converged one from it, but its descents didn't reach those minima.", "electronic_energy_of_the_potentials_saddle_over_the_free_reactants_kJ_mol": {"ωB97M-V": -130.5, "PW6B95-D3(BJ)": -126.5, "PBE0-D3(BJ)": -126.8, "r²SCAN-D4": -123.0, "range": "7.5 kJ/mol, 6% of their mean size", "signs": "agree"}}], "lowest_complexes_found": [{"what": "the products' complex", "enthalpy_over_the_free_reactants_at_298_K_kJ_mol": {"ωB97M-V": -184.5, "PW6B95-D3(BJ)": -177.7, "PBE0-D3(BJ)": -177.7, "r²SCAN-D4": -168.3, "range": "16.2 kJ/mol, 9% of their mean size", "signs": "agree"}, "entropy_at_298_K_J_mol_K": -152.2, "parting": ["Mo–Cl 2.40 Å, order 0.74", "Al–H 3.81 Å, order 0.00"], "forming": ["Mo–H 1.68 Å, order 0.87", "Al–Cl 2.41 Å, order 0.46"], "other_bonds_between_the_two": ["O–Al 1.81 Å, order 0.77"], "charge_on_the_first_reactants_atoms_e": -0.03}, {"what": "an intermediate that of the reacting bonds has only the old Mo–Cl and the new Mo–H", "enthalpy_over_the_free_reactants_at_298_K_kJ_mol": {"ωB97M-V": -175.8, "PW6B95-D3(BJ)": -167.6, "PBE0-D3(BJ)": -169.4, "r²SCAN-D4": -161.0, "range": "14.8 kJ/mol, 9% of their mean size", "signs": "agree"}, "entropy_at_298_K_J_mol_K": -130.3, "parting": ["Mo–Cl 2.29 Å, order 0.99", "Al–H 4.50 Å, order 0.00"], "forming": ["Mo–H 1.66 Å, order 0.90", "Al–Cl 4.95 Å, order 0.00"], "other_bonds_between_the_two": ["O–Al 1.71 Å, order 1.01"], "charge_on_the_first_reactants_atoms_e": -0.25}, {"what": "the reactants' complex", "enthalpy_over_the_free_reactants_at_298_K_kJ_mol": {"ωB97M-V": -94.6, "PW6B95-D3(BJ)": -102.7, "PBE0-D3(BJ)": -102.9, "r²SCAN-D4": -106.6, "range": "12.0 kJ/mol, 12% of their mean size", "signs": "agree"}, "entropy_at_298_K_J_mol_K": -150.6, "parting": ["Mo–Cl 2.24 Å, order 1.07", "Al–H 1.72 Å, order 0.50"], "forming": ["Mo–H 2.02 Å, order 0.41", "Al–Cl 3.89 Å, order 0.00"], "other_bonds_between_the_two": ["Mo–Al 2.82 Å, order 0.23", "O–Al 1.92 Å, order 0.57"], "charge_on_the_first_reactants_atoms_e": 0.08}]}], "rates": {"°C": [100, 200, 300, 400], "log10_rate_constant_cm3_per_molecule_and_s": {"ωB97M-V": [-9.4, -9.3, -9.3, -9.2], "PW6B95-D3(BJ)": [-9.4, -9.3, -9.3, -9.3], "PBE0-D3(BJ)": [-9.4, -9.3, -9.3, -9.3], "r²SCAN-D4": [-9.4, -9.3, -9.3, -9.3], "range": [0.0, 0.0, 0.0, 0.1]}, "ωB97M-V_log10_chance_per_collision": [0.0, 0.0, 0.0, 0.0], "ωB97M-V_limited_at_300_°C_by": "the reactants' meeting, so this is only a ceiling, and the need to line up can make the real rate far lower", "ωB97M-V_tunnelling_factor_at_the_highest_saddle": [1.0, 1.0, 1.0, 1.0]}, "doubts": ["Some of these results are doubtful; see the notes after them."], "notes_on_the_results": {"doubts": ["A stage of the singlet path has no saddle in DFT, and its rate takes that stage to be no bottleneck.", "Its highest saddle lies below the free reactants in electronic energy, where transition-state theory overstates the rate. No barrier was sought on the way into the complex before it.", "At 100 °C and 1 bar a complex's free energy in ωB97M-V is 108 kJ/mol under both the free reactants' and the products'. So once collisions have cooled it the pair can be held there, and the products may come far more slowly than this rate, which counts only free reactants."]}, "run_times": ["search over shapes, conformers and spins, with the learned potential OrbMol-v2, 4 runs (4 to 5 atoms): 13 to 18 s each on 4 vCPUs (AMD EPYC, Intel Xeon).", "ωB97X-D3(BJ) relaxations and vibrations, and single points in four functionals, in PySCF (5 atoms): 83 s on 8 vCPUs (AMD EPYC).", "ωB97X-D3(BJ) relaxations and vibrations, and single points in four functionals, in PySCF, 3 runs (4 to 5 atoms): 15 to 118 s each on 4 vCPUs (AMD EPYC).", "search for a reaction's path, with the learned potential OrbMol-v2 (9 atoms): 221 s on 16 vCPUs (AMD EPYC).", "ωB97X-D3(BJ) saddle search and vibrations, and single points in four functionals, in PySCF, 2 runs (9 atoms): 980 to 1,871 s each on 8 vCPUs (AMD EPYC).", "ωB97X-D3(BJ) relaxation of a complex, its vibrations, and single points in four functionals, in PySCF, 3 runs (9 atoms): 419 to 553 s each on 8 vCPUs (AMD EPYC, Intel Xeon).", "CCSD(T) in a triple-zeta basis, and MP2 in that and a quadruple-zeta one, in PySCF, 2 runs (5 to 9 atoms): 125 to 1,004 s each on 8 vCPUs (AMD EPYC).", "CCSD(T) in a triple-zeta basis, and MP2 in that and a quadruple-zeta one, in PySCF, 3 runs (4 to 5 atoms): 7 to 125 s each on 4 vCPUs (AMD EPYC)."]}